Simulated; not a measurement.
{"material": "P2₁/m V₂O₅(001) on I4₁/amd ScVO₄(100)", "family": "junctions of semiconductors and insulators", "design": {"substrate": "ScVO4", "film": "V2O5", "fit": 1}, "method": "One abrupt interface between two stoichiometric slabs in vacuum, at 0 K, with the film strained to the substrate. Indices are on the axes of each space group's standard setting. Each crystal was relaxed beforehand in r²SCAN+rVV10 in VASP. The learned potential PET-MAD ranked its faces and endings, and with D3 chose the arrangement, and but for magnetic metals and some other magnets set the film's thinning and inner displacements and each slab's far face, which DFT holds as they are. r²SCAN+rVV10 in our DFT code (PAW, 480 eV, dipole correction) relaxed up to 6 Å on each side of the interface, and the same atoms of each slab alone, for up to three pairs of endings. The values are those of the pair with the highest work of separation less the cost of its two cuts, which is the potential's less what the bare slabs gain in DFT. Band edges are those of the unstrained bulk crystals in HSE06, plus any spin–orbit shift from r²SCAN in VASP, lined up by the atoms' potentials in each slab's middle, and followed to the interface along any field there.", "check_against_measurements": {"summary": "The valence offsets were compared with published measurements on 103 pairs, whatever face was measured, and the conduction offsets on 40, many of them derived from measured gaps. They were 0.91 and 0.93 eV off (root mean square). Half of the valence offsets were within 0.38 eV, but 19 missed by over 1 eV, and the worst by 3.9 eV. Sorted afterwards, those with a face that is said to be made neutral by a partly filled plane, or with a warning of a field, did no better than predicting no change, and those with a gap of over 6 eV were about 1.2 eV off. The work and the dipole are unchecked. About a fifth of the library was added after this comparison: most of its magnets, ordered alloys and semimetals, every crystal of over 24 atoms, and those with Pr, Nd or a noble gas.", "properties": {"valence offset": {"bar": "missed, with a mean error in a change of 0.92 eV, against a bar of 0.35 and 1.76 for predicting no change", "least_change_taken_as_resolved": "0.95 eV"}, "conduction offset": {"bar": "missed, with a mean error in a change of 0.70 eV, against a bar of 0.35 and 1.42 for predicting no change", "least_change_taken_as_resolved": "0.95 eV"}}}, "warnings": ["Nothing tests how far the two crystals would react in time, or whether this interface could be grown. Other faces, endings or oxygen contents can give very different values."], "caution": "Some of these results are doubtful; see the notes after them.", "substrate": {"formula": "ScVO4", "space_group": "I4_1/amd", "lattice_lengths_A": [6.775, 6.775, 6.118], "face": "(100)", "cells_in_the_ending": 1, "outer_planes_before_relaxing": "O₂, Sc₂V₂O₄ at 1.3 Å, O₂ at 2.6 Å", "on_the_relaxed_bare_face": "each element's outermost atom lies at a depth of 0.0 Å for O, 1.2 Å for V and 1.3 Å for Sc", "hse06_gap_eV": 4.14, "r2scan_rvv10_gap_without_spin_orbit_coupling_eV": 2.99, "spin_orbit_coupling_included": false, "bare_ionisation_energy_eV": 8.79, "bare_electron_affinity_eV": 4.65}, "film": {"formula": "V2O5", "space_group": "P2_1/m", "lattice_lengths_A": [6.248, 3.549, 6.996], "face": "(001)", "cells_in_the_ending": 1, "outer_planes_before_relaxing": "O, VO at 1.5 Å, O₂ at 2.2 Å, V at 2.8 Å", "on_the_relaxed_bare_face": "each element's outermost atom lies at a depth of 0.0 Å for O and 1.5 Å for V", "note": "The lattice lengths are the unstrained crystal's, and the bare levels the strained film's.", "hse06_gap_eV": 2.83, "r2scan_rvv10_gap_without_spin_orbit_coupling_eV": 1.75, "spin_orbit_coupling_included": false, "bare_ionisation_energy_eV": 9.75, "bare_electron_affinity_eV": 6.92}, "fit": "2 cells of V₂O₅(001) on 1 of ScVO₄(100), with [100] along [001], in 41.4 Å² and 156 atoms; the film is strained by −2.1% and −4.5% in the plane and +6.0% along its normal", "values": {"valence_offset_eV": -1.69, "conduction_offset_eV": -3.0, "work_of_separation_J_per_m2": 0.47, "shortest_distance_across_A": 2.39, "interface_dipole_eV": -0.73, "alignment": "staggered (type II), with the lower conduction edge in V₂O₅ and the higher valence edge in ScVO₄"}, "standard_errors": {}, "definitions": {"valence_offset_eV": "The film's valence edge less the substrate's.", "conduction_offset_eV": "The film's conduction edge less the substrate's.", "work_of_separation_J_per_m2": "The energy to part the interface into two relaxed slabs, with the film still strained.", "shortest_distance_across_A": "The shortest distance between an atom of the substrate and one of the film.", "interface_dipole_eV": "How far joining raises the film's levels against the substrate's, from where a common vacuum level puts them."}, "search": ["the learned potential PET-MAD, with D3's dispersion, relaxed 32 placings, and has a work of separation of 0.55 J/m² for this one", "ScVO₄ ends, before relaxing and in one cell of its face, in O₂, Sc₂V₂O₄ at 1.3 Å, O₂ at 2.6 Å", "V₂O₅ ends, before relaxing and in one cell of its face, in O, VO at 1.5 Å, O₂ at 2.2 Å, V at 2.8 Å"], "other_endings": [], "bonding": "shortest distance across 2.39 Å (O–Sc, the film's atom first); contacts within 1.17 times their covalent radii and 0.7 Å of both atoms' shortest: O–Sc 4.8 per nm² at 2.39–2.43 Å", "structure": {"cell_A": [[6.118, 0.0, 0.0], [0.0, 6.775, 0.0], [0.0, 0.0, 56.0]], "symbols": "O O Sc Sc V V O O O O O O O O Sc Sc V V O O O O O O O O Sc Sc V V O O O O O O O O Sc Sc V V O O O O O O O O Sc Sc V V O O O O O O O O Sc Sc V V O O O O O O O O V O O V O O V O O V O O O O V O O V O O V O O V O O O O V O O V O O V O O V O O O O V O O V O O V O O V O O O O V O O V O O V O O V O O O O V O O V O O V O O V O O", "substrate_atoms": 72, "positions_from_the_learned_potential_A": [[4.9, 3.38, 6.66], [5.81, 6.77, 6.66], [1.47, 6.77, 7.98], [3.13, 3.38, 7.98], [6.1, 3.39, 7.81], [4.61, 6.77, 7.81], [1.12, 2.09, 7.76], [3.47, 1.29, 7.76], [1.12, 4.68, 7.76], [3.47, 5.48, 7.76], [5.66, 6.77, 9.19], [5.05, 3.39, 9.19], [1.95, 6.77, 9.98], [2.64, 3.39, 9.98], [4.61, 3.39, 11.25], [6.1, 6.77, 11.25], [3.06, 6.77, 11.28], [1.53, 3.39, 11.28], [4.15, 5.47, 11.28], [0.44, 4.69, 11.28], [4.15, 1.31, 11.28], [0.44, 2.08, 11.28], [2.62, 3.39, 12.58], [1.97, 0.0, 12.58], [5.02, 3.39, 13.35], [5.68, 0.0, 13.35], [1.53, 0.0, 14.66], [3.06, 3.39, 14.66], [0.0, 3.39, 14.66], [4.59, 0.0, 14.66], [1.09, 2.08, 14.66], [3.5, 1.31, 14.66], [1.09, 4.7, 14.66], [3.5, 5.47, 14.66], [5.68, 0.0, 15.96], [5.02, 3.39, 15.96], [1.97, 0.0, 16.73], [2.62, 3.39, 16.73], [4.59, 3.39, 18.04], [0.0, 0.0, 18.04], [3.06, 0.0, 18.04], [1.53, 3.39, 18.04], [4.15, 5.47, 18.04], [0.44, 4.7, 18.04], [4.15, 1.31, 18.04], [0.44, 2.08, 18.04], [2.62, 3.39, 19.35], [1.97, 0.0, 19.35], [5.02, 3.39, 20.12], [5.68, 0.0, 20.12], [1.53, 0.0, 21.47], [3.05, 3.39, 21.49], [6.11, 3.39, 21.43], [4.59, 0.0, 21.43], [1.08, 2.09, 21.42], [3.5, 1.31, 21.42], [1.09, 4.69, 21.42], [3.5, 5.47, 21.42], [5.68, 0.0, 22.73], [5.02, 3.39, 22.73], [1.96, 0.0, 23.48], [2.61, 3.39, 23.5], [4.56, 3.39, 24.82], [0.03, 0.01, 24.8], [3.04, 0.01, 24.84], [1.55, 3.4, 24.87], [4.15, 5.47, 24.86], [0.43, 4.7, 24.89], [4.15, 1.32, 24.84], [0.43, 2.09, 24.89], [2.71, 3.39, 26.05], [1.89, 0.01, 26.02], [3.11, 1.72, 49.34], [0.83, 1.74, 47.92], [2.72, 1.72, 47.84], [2.7, 0.04, 47.17], [4.52, 1.73, 47.0], [6.06, 1.73, 46.49], [0.2, 0.04, 45.88], [1.95, 1.74, 45.45], [2.23, 0.04, 44.86], [3.76, 0.05, 44.32], [5.58, 1.72, 44.14], [5.56, 0.0, 43.49], [1.32, 0.05, 43.43], [3.02, 1.81, 41.91], [5.26, 6.74, 41.96], [0.85, 1.73, 40.44], [2.71, 1.75, 40.36], [2.72, 0.03, 39.68], [4.54, 1.65, 39.58], [6.05, 1.75, 39.0], [0.22, 0.05, 38.41], [2.0, 1.73, 38.03], [2.27, 0.03, 37.45], [3.79, 0.13, 36.86], [5.61, 1.75, 36.76], [5.61, 0.02, 36.08], [1.36, 0.05, 36.01], [3.06, 1.81, 34.49], [5.3, 6.74, 34.54], [0.86, 1.73, 33.02], [2.74, 1.77, 32.96], [2.72, 0.06, 32.25], [4.54, 1.75, 32.12], [6.07, 1.74, 31.6], [0.2, 0.05, 30.99], [1.99, 1.76, 30.58], [2.31, 0.05, 30.04], [3.82, 0.05, 29.43], [5.61, 1.74, 29.26], [5.66, 0.04, 28.62], [1.37, 0.06, 28.62], [5.39, 0.03, 27.06], [3.11, 5.11, 49.34], [0.83, 5.12, 47.92], [2.72, 5.11, 47.84], [2.7, 3.43, 47.17], [4.52, 5.12, 47.0], [6.06, 5.12, 46.49], [0.2, 3.43, 45.88], [1.95, 5.12, 45.45], [2.23, 3.43, 44.86], [3.76, 3.43, 44.32], [5.58, 5.11, 44.14], [5.56, 3.39, 43.49], [1.32, 3.44, 43.43], [3.02, 5.19, 41.91], [5.26, 3.35, 41.96], [0.85, 5.11, 40.44], [2.71, 5.14, 40.36], [2.72, 3.41, 39.68], [4.54, 5.03, 39.58], [6.05, 5.14, 39.0], [0.22, 3.44, 38.41], [2.0, 5.11, 38.03], [2.27, 3.42, 37.45], [3.79, 3.52, 36.86], [5.61, 5.13, 36.76], [5.61, 3.41, 36.08], [1.36, 3.44, 36.01], [3.06, 5.19, 34.49], [5.3, 3.35, 34.54], [0.86, 5.13, 33.03], [2.74, 5.16, 32.96], [2.71, 3.45, 32.31], [4.54, 5.12, 32.12], [6.07, 5.13, 31.61], [0.22, 3.44, 30.98], [1.99, 5.12, 30.57], [2.24, 3.44, 29.96], [3.78, 3.44, 29.42], [5.62, 5.12, 29.24], [5.57, 3.42, 28.61], [1.33, 3.43, 28.54], [5.2, 3.41, 27.07]], "relaxed_positions_A": [[4.9, 3.38, 6.66], [5.81, 6.77, 6.66], [1.47, 6.77, 7.98], [3.13, 3.38, 7.98], [6.1, 3.39, 7.81], [4.61, 6.77, 7.81], [1.12, 2.09, 7.76], [3.47, 1.29, 7.76], [1.12, 4.68, 7.76], [3.47, 5.48, 7.76], [5.66, 6.77, 9.19], [5.05, 3.39, 9.19], [1.95, 6.77, 9.98], [2.64, 3.39, 9.98], [4.61, 3.39, 11.25], [6.1, 6.77, 11.25], [3.06, 6.77, 11.28], [1.53, 3.39, 11.28], [4.15, 5.47, 11.28], [0.44, 4.69, 11.28], [4.15, 1.31, 11.28], [0.44, 2.08, 11.28], [2.62, 3.39, 12.58], [1.97, 0.0, 12.58], [5.02, 3.39, 13.35], [5.68, 0.0, 13.35], [1.53, 0.0, 14.66], [3.06, 3.39, 14.66], [0.0, 3.39, 14.66], [4.59, 0.0, 14.66], [1.09, 2.08, 14.66], [3.5, 1.31, 14.66], [1.09, 4.7, 14.66], [3.5, 5.47, 14.66], [5.68, 0.0, 15.96], [5.02, 3.39, 15.96], [1.97, 0.0, 16.73], [2.62, 3.39, 16.73], [4.59, 3.39, 18.04], [0.0, 0.0, 18.04], [3.06, 0.0, 18.04], [1.53, 3.39, 18.04], [4.15, 5.47, 18.04], [0.44, 4.7, 18.04], [4.15, 1.31, 18.04], [0.44, 2.08, 18.04], [2.62, 3.39, 19.35], [1.97, 0.0, 19.35], [5.02, 3.39, 20.12], [5.68, 0.0, 20.12], [1.52, 0.0, 21.43], [3.05, 3.39, 21.44], [6.11, 3.39, 21.43], [4.58, 0.0, 21.42], [1.08, 2.08, 21.42], [3.5, 1.31, 21.41], [1.08, 4.7, 21.42], [3.5, 5.47, 21.41], [5.67, 0.0, 22.73], [5.01, 3.39, 22.74], [1.97, 0.01, 23.48], [2.59, 3.39, 23.5], [4.55, 3.4, 24.77], [0.02, 0.01, 24.76], [3.02, 0.01, 24.84], [1.55, 3.39, 24.87], [4.15, 5.48, 24.87], [0.42, 4.7, 24.9], [4.15, 1.32, 24.86], [0.42, 2.09, 24.91], [2.71, 3.39, 26.06], [1.86, 0.01, 26.03], [3.14, 1.71, 49.29], [0.85, 1.72, 47.87], [2.75, 1.71, 47.78], [2.72, 0.03, 47.12], [4.55, 1.72, 46.95], [6.09, 1.72, 46.43], [0.23, 0.03, 45.82], [1.98, 1.73, 45.4], [2.25, 0.03, 44.8], [3.78, 0.04, 44.27], [5.61, 1.71, 44.09], [5.59, -0.01, 43.43], [1.35, 0.04, 43.37], [3.04, 1.8, 41.85], [5.29, 6.73, 41.9], [0.87, 1.71, 40.38], [2.73, 1.74, 40.31], [2.74, 0.02, 39.63], [4.57, 1.63, 39.53], [6.08, 1.74, 38.94], [0.24, 0.04, 38.36], [2.02, 1.71, 37.98], [2.3, 0.02, 37.39], [3.81, 0.12, 36.81], [5.64, 1.74, 36.71], [5.64, 0.01, 36.03], [1.38, 0.04, 35.96], [3.08, 1.8, 34.43], [5.32, 6.73, 34.49], [0.86, 1.73, 32.99], [2.74, 1.77, 32.91], [2.72, 0.05, 32.22], [4.54, 1.74, 32.09], [6.07, 1.74, 31.55], [0.23, 0.04, 30.97], [1.99, 1.75, 30.56], [2.31, 0.05, 30.01], [3.83, 0.05, 29.42], [5.63, 1.74, 29.27], [5.65, 0.04, 28.62], [1.38, 0.05, 28.6], [5.37, 0.03, 27.06], [3.14, 5.09, 49.29], [0.85, 5.11, 47.87], [2.75, 5.1, 47.78], [2.72, 3.41, 47.12], [4.55, 5.11, 46.95], [6.09, 5.11, 46.43], [0.23, 3.42, 45.82], [1.98, 5.11, 45.4], [2.25, 3.42, 44.8], [3.78, 3.42, 44.27], [5.61, 5.1, 44.09], [5.59, 3.38, 43.43], [1.35, 3.43, 43.37], [3.04, 5.18, 41.85], [5.29, 3.34, 41.9], [0.87, 5.1, 40.38], [2.73, 5.12, 40.31], [2.74, 3.4, 39.63], [4.57, 5.02, 39.53], [6.08, 5.12, 38.94], [0.24, 3.43, 38.36], [2.02, 5.1, 37.98], [2.3, 3.41, 37.39], [3.81, 3.5, 36.81], [5.64, 5.12, 36.71], [5.64, 3.4, 36.03], [1.38, 3.43, 35.96], [3.08, 5.18, 34.43], [5.32, 3.34, 34.49], [0.86, 5.12, 32.99], [2.73, 5.15, 32.91], [2.73, 3.44, 32.26], [4.54, 5.12, 32.09], [6.07, 5.12, 31.55], [0.24, 3.43, 30.96], [1.99, 5.12, 30.56], [2.26, 3.44, 29.95], [3.8, 3.43, 29.41], [5.63, 5.12, 29.27], [5.59, 3.42, 28.61], [1.35, 3.43, 28.53], [5.22, 3.42, 27.07]], "largest_force_eV_per_A": 0.017}, "notes_on_the_results": {"warnings": ["The slab of ScVO₄ carries a field, by which its levels are put 0.15 eV higher at the interface than in its middle. The values are less sure for that.", "In the slab of V₂O₅, the elements' potentials have shifted from the bulk's by amounts that differ by 0.26 eV, and their mean places its edges."]}, "run_times": ["structure search with the learned potential PET-MAD and D3 (156 atoms): 500 s on 16 vCPUs (AMD EPYC).", "r²SCAN+rVV10 potentials and edges of a bulk crystal in our DFT code, 2 runs (12 to 14 atoms): 6 to 7 s each on 16 vCPUs (AMD EPYC).", "HSE06 band edges of a bulk crystal in our DFT code, 2 runs (12 to 14 atoms): 10 to 11 s each on 16 vCPUs (AMD EPYC).", "r²SCAN+rVV10 relaxation of a slab in our DFT code, 3 runs (72 to 156 atoms): 94 to 774 s each on 16 vCPUs (AMD EPYC).", "r²SCAN+rVV10 single point of a slab in our DFT code, 3 runs (72 to 156 atoms): 30 to 228 s each on 16 vCPUs (AMD EPYC)."]}